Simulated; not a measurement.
{"formula": "MgZr4Te8", "space_group": "C2/m", "property": "Bader charges", "method": {"name": "r²SCAN+rVV10, with Bader's analysis of the density", "program": "our DFT code", "known_error": "In our tests on over 100 crystals, our DFT code's and VASP's mean charges of an element differed by 0.01 e in the median, and by about 0.3 e at most, in perchlorates, where our DFT code's match a calculation with all the electrons."}, "notes": ["Sites are numbered by element in the order of the structure's list, and are given only where an element's atoms differ by 0.05 e or more.", "A Bader charge is not an oxidation state: in a salt it's usually smaller, and in an alloy it also counts how the atoms share the space.", "Our own script averages the atoms' charges, and gives any maximum of the density on a bond between two like atoms of a non-metal or metalloid to those atoms.", "Electrons between the atoms, as in an electride, count as an atom's unless the density has a maximum there.", "The values leave out spin–orbit coupling."], "structure": {"cell": {"a": 13.832, "b": 8.001, "c": 9.744, "beta": 134.85}, "sites": [["Mg", "2a", 0, 0, 0], ["Zr", "4h", 0, 0.2624, 0.5], ["Zr", "4i", 0.2549, 0, 0.5011], ["Te", "4i", 0.0436, 0, 0.7498], ["Te", "4i", 0.452, 0, 0.2353], ["Te", "8j", 0.2059, 0.2553, 0.2408]], "relaxed_in": "r²SCAN+rVV10", "starting_structure": "a guess, made by putting other elements into another crystal's structure, and relaxing or resizing it with learned potentials"}, "values": {"mean_charges_e": {"Mg": 1.64, "Zr": 1.7, "Te": -1.05}, "charges_of_unlike_sites_e": {"Te1": -1.1, "Te2": -0.92, "Te3": -1.1}, "mean_basin_volumes_Å3": {"Mg": 6.3, "Zr": 15.4, "Te": 39.3}}, "ground_state": {"method": "r²SCAN+rVV10", "program": "our DFT code", "energy_above_hull_meV_per_atom": 4, "magnetic_order": "none"}, "run_times": {"this_property": ["Our DFT code, r²SCAN+rVV10 single point with Bader charges (13 atoms, 240 k-points): 29 s on 16 vCPUs (AMD EPYC)."]}}